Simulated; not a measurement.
{"material": "R-3m RbNdS₂(10-14) on F-43m CdS(110)", "family": "junctions of semiconductors and insulators", "design": {"substrate": "CdS F-43m", "film": "RbNdS2", "fit": 1}, "method": "One abrupt interface between two stoichiometric slabs in vacuum, at 0 K, with the film strained to the substrate. Indices are on the axes of each space group's standard setting. Each crystal was relaxed beforehand in r²SCAN+rVV10 in VASP. The learned potential PET-MAD ranked its faces and endings, and with D3 chose the arrangement, and but for magnetic metals and some other magnets set the film's thinning and inner displacements and each slab's far face, which DFT holds as they are. r²SCAN+rVV10 in our DFT code (PAW, 480 eV, dipole correction) relaxed up to 6 Å on each side of the interface, and the same atoms of each slab alone, for up to three pairs of endings. The values are those of the pair with the highest work of separation less the cost of its two cuts, which is the potential's less what the bare slabs gain in DFT. Band edges are those of the unstrained bulk crystals in HSE06, plus any spin–orbit shift from r²SCAN in VASP, lined up by the atoms' potentials in each slab's middle, and followed to the interface along any field there.", "check_against_measurements": {"summary": "The valence offsets were compared with published measurements on 103 pairs, whatever face was measured, and the conduction offsets on 40, many of them derived from measured gaps. They were 0.91 and 0.93 eV off (root mean square). Half of the valence offsets were within 0.38 eV, but 19 missed by over 1 eV, and the worst by 3.9 eV. Sorted afterwards, those with a face that is said to be made neutral by a partly filled plane, or with a warning of a field, did no better than predicting no change, and those with a gap of over 6 eV were about 1.2 eV off. The work and the dipole are unchecked. About a fifth of the library was added after this comparison: most of its magnets, ordered alloys and semimetals, every crystal of over 24 atoms, and those with Pr, Nd or a noble gas.", "properties": {"valence offset": {"bar": "missed, with a mean error in a change of 0.92 eV, against a bar of 0.35 and 1.76 for predicting no change", "least_change_taken_as_resolved": "0.95 eV"}, "conduction offset": {"bar": "missed, with a mean error in a change of 0.70 eV, against a bar of 0.35 and 1.42 for predicting no change", "least_change_taken_as_resolved": "0.95 eV"}}}, "known_limit": "Our DFT code often warns that a k-mesh, which is shifted off Γ, lacks the crystal's symmetry. For 107 bulk crystals with that warning, the HSE06 gaps were within 0.1 eV of VASP's. Its effect on the slabs is untested.", "warnings": ["The 4f electrons of Nd are held in the core, as for a trivalent atom, by pslibrary's PAW files with an added f projector that was set by agreement with VASP.", "In real RbNdS₂, 4f levels can lie inside this gap, which may then be narrower, and neither code has them.", "Nothing tests how far the two crystals would react in time, or whether this interface could be grown. Other faces, endings or oxygen contents can give very different values."], "substrate": {"formula": "CdS", "space_group": "F-43m", "lattice_lengths_A": [5.862, 5.862, 5.862], "face": "(110)", "cells_in_the_ending": 1, "outer_planes_before_relaxing": "CdS, CdS at 2.1 Å", "on_the_relaxed_bare_face": "each element's outermost atom lies at a depth of 0.0 Å for S and 0.7 Å for Cd", "hse06_gap_eV": 2.11, "r2scan_rvv10_gap_without_spin_orbit_coupling_eV": 1.5, "spin_orbit_coupling_included": true, "bare_ionisation_energy_eV": 6.69, "bare_electron_affinity_eV": 4.58}, "film": {"formula": "RbNdS2", "space_group": "R-3m", "lattice_lengths_A": [4.196, 4.196, 22.913], "face": "(10-14)", "cells_in_the_ending": 1, "outer_planes_before_relaxing": "RbNdS, S at 0.4 Å", "on_the_relaxed_bare_face": "each element's outermost atom lies at a depth of 0.0 Å for Rb, 0.1 Å for S and 0.5 Å for Nd", "note": "The lattice lengths are the unstrained crystal's, and the bare levels the strained film's.", "hse06_gap_eV": 3.08, "r2scan_rvv10_gap_without_spin_orbit_coupling_eV": 2.53, "spin_orbit_coupling_included": true, "bare_ionisation_energy_eV": 5.1, "bare_electron_affinity_eV": 2.02}, "fit": "2 cells of RbNdS₂(10-14) on 3 of CdS(110), with [1-210] along [1-10], in 72.9 Å² and 114 atoms; the film is strained by −1.2% and −2.8% in the plane and +1.3% along its normal", "values": {"valence_offset_eV": -0.03, "conduction_offset_eV": 0.94, "work_of_separation_J_per_m2": 0.67, "shortest_distance_across_A": 2.61, "interface_dipole_eV": -1.62, "alignment": "between types I and II, as the two valence edges are nearly level"}, "standard_errors": {}, "definitions": {"valence_offset_eV": "The film's valence edge less the substrate's.", "conduction_offset_eV": "The film's conduction edge less the substrate's.", "work_of_separation_J_per_m2": "The energy to part the interface into two relaxed slabs, with the film still strained.", "shortest_distance_across_A": "The shortest distance between an atom of the substrate and one of the film.", "interface_dipole_eV": "How far joining raises the film's levels against the substrate's, from where a common vacuum level puts them."}, "search": ["the learned potential PET-MAD, with D3's dispersion, relaxed 32 placings, and has a work of separation of 0.66 J/m² for this one", "CdS ends, before relaxing and in one cell of its face, in CdS, CdS at 2.1 Å", "RbNdS₂ ends, before relaxing and in one cell of its face, in RbNdS, S at 0.4 Å", "the potential has no spin, and was given La in place of Nd"], "other_endings": [], "bonding": "shortest distance across 2.61 Å (S–Cd, the film's atom first); contacts within 1.17 times their covalent radii and 0.7 Å of both atoms' shortest: S–Cd 4.1 per nm² at 2.61–2.78 Å, Nd–S 2.7 per nm² at 2.88–2.91 Å, Rb–S 2.7 per nm² at 3.01–3.53 Å, Rb–Cd 1.4 per nm² at 4.00 Å", "structure": {"cell_A": [[4.145, 0.0, 0.0], [0.0, 17.586, 0.0], [0.0, 0.0, 53.76]], "symbols": "Cd S Cd S Cd S Cd S Cd S Cd S Cd S Cd S Cd S Cd S Cd S Cd S Cd S Cd S Cd S Cd S Cd S Cd S Cd S Cd S Cd S Cd S Cd S Cd S Cd S Cd S Cd S Cd S Cd S Cd S Cd S Cd S Cd S S Rb Nd S S Rb Nd S S Rb Nd S S Rb Nd S S Rb Nd S S Rb Nd S S Rb Nd S S Rb Nd S S Rb Nd S S Rb Nd S S Rb Nd S S Rb Nd S", "substrate_atoms": 66, "positions_from_the_learned_potential_A": [[0.01, 0.44, 7.79], [2.08, 1.59, 7.14], [2.08, 2.96, 9.24], [0.01, 4.42, 9.41], [0.0, 0.05, 11.48], [2.08, 1.51, 11.38], [2.07, 2.93, 13.49], [0.0, 4.4, 13.49], [0.0, 0.0, 15.56], [2.07, 1.47, 15.56], [2.07, 2.93, 17.63], [0.0, 4.4, 17.63], [0.0, 0.0, 19.7], [2.07, 1.47, 19.7], [2.07, 2.93, 21.78], [0.0, 4.4, 21.78], [4.14, 17.44, 23.95], [2.07, 1.32, 23.76], [2.07, 3.1, 25.48], [4.14, 4.45, 25.78], [0.0, 0.66, 27.85], [2.07, 2.03, 27.77], [0.01, 6.3, 7.79], [2.08, 7.45, 7.14], [2.08, 8.83, 9.24], [0.01, 10.28, 9.41], [0.0, 5.91, 11.48], [2.08, 7.37, 11.38], [2.07, 8.79, 13.49], [0.0, 10.26, 13.49], [0.0, 5.86, 15.56], [2.07, 7.33, 15.56], [2.07, 8.79, 17.63], [0.0, 10.26, 17.63], [0.0, 5.86, 19.7], [2.07, 7.33, 19.7], [2.07, 8.79, 21.78], [0.0, 10.26, 21.78], [4.14, 5.94, 23.77], [2.07, 7.33, 23.78], [2.07, 8.63, 25.94], [4.14, 10.1, 25.79], [4.14, 5.72, 27.99], [2.07, 7.07, 27.87], [0.01, 12.17, 7.79], [2.08, 13.31, 7.14], [2.08, 14.69, 9.24], [0.01, 16.14, 9.41], [0.0, 11.77, 11.48], [2.08, 13.23, 11.38], [2.07, 14.66, 13.49], [0.0, 16.12, 13.49], [0.0, 11.72, 15.56], [2.07, 13.19, 15.56], [2.07, 14.66, 17.63], [0.0, 16.12, 17.63], [0.0, 11.72, 19.7], [2.07, 13.19, 19.7], [2.07, 14.66, 21.78], [0.0, 16.12, 21.78], [4.14, 11.74, 23.85], [2.07, 13.26, 23.93], [2.07, 14.64, 26.06], [4.14, 16.21, 26.26], [4.14, 11.44, 27.87], [2.06, 12.95, 27.98], [2.07, 5.89, 46.6], [4.14, 17.19, 46.62], [4.14, 4.07, 46.27], [2.07, 2.08, 46.2], [4.14, 3.93, 43.46], [2.07, 6.38, 43.28], [2.07, 1.95, 43.3], [4.14, 0.02, 43.05], [2.07, 1.98, 40.37], [4.14, 4.39, 40.12], [4.14, 17.58, 40.12], [2.07, 6.81, 39.87], [4.14, 0.08, 37.27], [2.07, 2.5, 37.01], [2.07, 6.89, 37.01], [4.14, 4.92, 36.76], [2.07, 6.87, 34.07], [4.13, 0.49, 33.79], [4.14, 4.92, 33.75], [2.07, 3.0, 33.51], [4.14, 4.84, 30.67], [2.07, 7.62, 30.83], [2.07, 2.78, 30.57], [0.0, 0.8, 30.55], [2.07, 14.68, 46.6], [4.14, 8.39, 46.62], [4.14, 12.87, 46.27], [2.07, 10.88, 46.2], [4.14, 12.72, 43.46], [2.07, 15.18, 43.28], [2.07, 10.74, 43.3], [4.14, 8.81, 43.05], [2.07, 10.77, 40.37], [4.14, 13.19, 40.12], [4.14, 8.79, 40.12], [2.07, 15.6, 39.87], [4.14, 8.88, 37.27], [2.07, 11.29, 37.01], [2.07, 15.69, 37.01], [4.14, 13.71, 36.76], [2.06, 15.71, 34.18], [4.14, 9.38, 33.83], [4.14, 13.79, 33.89], [2.07, 11.79, 33.65], [4.14, 13.89, 31.11], [2.07, 15.93, 29.84], [2.07, 12.0, 30.76], [4.14, 10.14, 30.16]], "relaxed_positions_A": [[0.01, 0.44, 7.79], [2.08, 1.59, 7.14], [2.08, 2.96, 9.24], [0.01, 4.42, 9.41], [0.0, 0.05, 11.48], [2.08, 1.51, 11.38], [2.07, 2.93, 13.49], [0.0, 4.4, 13.49], [0.0, 0.0, 15.56], [2.07, 1.47, 15.56], [2.07, 2.93, 17.63], [0.0, 4.4, 17.63], [0.0, 0.0, 19.7], [2.07, 1.47, 19.7], [2.07, 2.93, 21.78], [0.0, 4.4, 21.78], [4.14, 17.44, 23.97], [2.07, 1.31, 23.76], [2.07, 3.1, 25.5], [4.14, 4.44, 25.77], [-0.0, 0.69, 27.91], [2.07, 2.06, 27.8], [0.01, 6.3, 7.79], [2.08, 7.45, 7.14], [2.08, 8.83, 9.24], [0.01, 10.28, 9.41], [0.0, 5.91, 11.48], [2.08, 7.37, 11.38], [2.07, 8.79, 13.49], [0.0, 10.26, 13.49], [0.0, 5.86, 15.56], [2.07, 7.33, 15.56], [2.07, 8.79, 17.63], [0.0, 10.26, 17.63], [0.0, 5.86, 19.7], [2.07, 7.33, 19.7], [2.07, 8.79, 21.78], [0.0, 10.26, 21.78], [4.14, 5.95, 23.77], [2.07, 7.33, 23.78], [2.07, 8.64, 25.94], [4.14, 10.11, 25.81], [4.14, 5.7, 28.0], [2.07, 7.07, 27.85], [0.01, 12.17, 7.79], [2.08, 13.31, 7.14], [2.08, 14.69, 9.24], [0.01, 16.14, 9.41], [0.0, 11.77, 11.48], [2.08, 13.23, 11.38], [2.07, 14.66, 13.49], [0.0, 16.12, 13.49], [0.0, 11.72, 15.56], [2.07, 13.19, 15.56], [2.07, 14.66, 17.63], [0.0, 16.12, 17.63], [0.0, 11.72, 19.7], [2.07, 13.19, 19.7], [2.07, 14.66, 21.78], [0.0, 16.12, 21.78], [4.14, 11.74, 23.86], [2.07, 13.27, 23.94], [2.07, 14.65, 26.09], [4.14, 16.23, 26.29], [4.14, 11.44, 27.91], [2.07, 12.96, 28.0], [2.06, 5.76, 46.46], [4.14, 17.06, 46.48], [4.14, 3.94, 46.13], [2.07, 1.95, 46.06], [4.14, 3.8, 43.32], [2.07, 6.25, 43.14], [2.07, 1.81, 43.16], [4.14, -0.11, 42.92], [2.07, 1.85, 40.24], [4.14, 4.26, 39.98], [4.14, 17.45, 39.98], [2.07, 6.68, 39.73], [4.14, -0.05, 37.13], [2.07, 2.37, 36.88], [2.07, 6.76, 36.87], [4.14, 4.79, 36.62], [2.07, 6.8, 34.0], [4.14, 0.44, 33.76], [4.14, 4.87, 33.72], [2.07, 2.98, 33.44], [4.14, 4.8, 30.63], [2.07, 7.63, 30.81], [2.07, 2.78, 30.59], [-0.0, 0.83, 30.57], [2.06, 14.55, 46.46], [4.14, 8.26, 46.48], [4.14, 12.74, 46.13], [2.07, 10.74, 46.06], [4.14, 12.59, 43.32], [2.07, 15.05, 43.14], [2.07, 10.61, 43.16], [4.14, 8.68, 42.92], [2.07, 10.64, 40.24], [4.14, 13.06, 39.98], [4.14, 8.66, 39.98], [2.07, 15.47, 39.73], [4.14, 8.75, 37.13], [2.07, 11.16, 36.88], [2.07, 15.56, 36.87], [4.14, 13.58, 36.62], [2.07, 15.63, 34.08], [4.14, 9.34, 33.77], [4.14, 13.75, 33.82], [2.07, 11.78, 33.56], [4.14, 13.88, 31.07], [2.07, 15.95, 29.87], [2.07, 12.02, 30.76], [4.14, 10.17, 30.19]], "largest_force_eV_per_A": 0.042}, "notes_on_the_results": {"warnings": ["In the slab of RbNdS₂, the elements' potentials have shifted from the bulk's by amounts that differ by 0.38 eV, and their mean places its edges."]}, "run_times": ["structure search with the learned potential PET-MAD and D3 (114 atoms): 214 s on 16 vCPUs (AMD EPYC).", "r²SCAN+rVV10 potentials and edges of a bulk crystal in our DFT code, 2 runs (2 to 4 atoms): 6 to 13 s each on 16 vCPUs (AMD EPYC, Intel Xeon).", "HSE06 band edges of a bulk crystal in our DFT code (2 atoms): 7 s on 16 vCPUs (Intel Xeon).", "HSE06 band edges of a bulk crystal in our DFT code (4 atoms): 14 s on 16 vCPUs (AMD EPYC).", "r²SCAN+rVV10 relaxation of a slab in our DFT code, 3 runs (48 to 114 atoms): 72 to 401 s each on 16 vCPUs (AMD EPYC, Intel Xeon).", "r²SCAN+rVV10 single point of a slab in our DFT code, 3 runs (48 to 114 atoms): 40 to 270 s each on 16 vCPUs (AMD EPYC, Intel Xeon)."]}